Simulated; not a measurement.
{"material": "P4/mmm TiAlN₂(001) [rock salt (100)] on Fm-3m GeTe(100)", "family": "metals on semiconductors and insulators", "design": {"substrate": "GeTe Fm-3m", "film": "TiAlN2", "fit": 1}, "method": "One abrupt interface between two stoichiometric slabs in vacuum, at 0 K, with the film strained to the substrate. Indices are on the axes of each space group's standard setting. Each crystal was relaxed beforehand in r²SCAN+rVV10 in VASP. The learned potential PET-MAD ranked its faces and endings, and with D3 chose the arrangement, and but for magnetic metals and some other magnets set the film's thinning and inner displacements and each slab's far face, which DFT holds as they are. r²SCAN+rVV10 in our DFT code (PAW, 480 eV, dipole correction) relaxed up to 6 Å on each side of the interface, and the same atoms of each slab alone, for up to three pairs of endings. The values are those of the pair with the highest work of separation less the cost of its two cuts, which is the potential's less what the bare slabs gain in DFT. Band edges are those of the unstrained bulk crystals in HSE06, plus any spin–orbit shift from r²SCAN in VASP, lined up by the atoms' potentials in each slab's middle, and followed to the interface along any field there.", "check_against_measurements": {"summary": "The barriers were compared with published measurements on 249 pairs, whatever face was measured and with a pair's two barriers related by its measured gap, and were 0.45 eV off for electrons and 0.53 for holes (root mean square), with the largest misses on wide gaps. Their differences between two substrates under one metal beat predicting none, though for electrons only narrowly without the gaps of over 5 eV, but those between two metals on one substrate didn't: they were 0.44 eV off against 0.38, though 70% of those measured at 0.2 eV or more had the right sign. The works were compared with those of 62 pairs, mostly from liquid drops on ceramics or glass and then raised by 28% (the median by which the solid metals' calculated surface energies exceed their liquids' measured surface tensions), and were 0.76 J/m² too high on average, most of all on nitrides, SiC and diamond, and their differences were worse than predicting none (1.04 against 0.54 J/m²). The dipole is unchecked. Where two metals' barriers were calculated to differ by 0.65 eV or more, the measured difference was typically a third of that, so a ranking of metals is the calculation's, and may not hold in real contacts. The 25 electron barriers that were calculated at 0.6 eV or less, with 1.5 eV or more for holes, were 0.5 eV too low on average. About a fifth of the library was added after this comparison: most of its magnets, ordered alloys and semimetals, every crystal of over 24 atoms, and those with Pr, Nd or a noble gas. Eleven electron barriers with those metals, seven of them Cr's, were then 0.77 eV off, or 0.43 without Cr on BN, which was 2.2 eV too low. Three more were stopped unfinished.", "properties": {"electron barrier": {"bar": "missed, with an error in a change of substrate of 0.63 eV, against a bar of 0.40 and 1.31 for predicting no change", "least_change_taken_as_resolved": "0.65 eV"}, "hole barrier": {"bar": "missed, with an error in a change of substrate of 0.80 eV, against a bar of 0.40 and 1.71 for predicting no change", "least_change_taken_as_resolved": "0.8 eV"}}, "failed": {"a barrier's change between two metals on one substrate": "an error of 0.44 eV, against a bar of 0.40 and 0.38 for predicting no change", "work of separation": "an error in a change of 1.04 J/m², against a bar of 0.45 and 0.54 for predicting no change"}}, "known_limit": "Against measurements of liquid metals on crystals with a gap, this method's works of separation did worse than predicting no change. They are those of ideal, clean faces, and can be many times the measured ones, above all on diamond, SiC and nitrides. Our DFT code often warns that a k-mesh, which is shifted off Γ, lacks the crystal's symmetry. For 107 bulk crystals with that warning, the HSE06 gaps were within 0.1 eV of VASP's. Its effect on the slabs is untested.", "warnings": ["Spin–orbit coupling may close or invert GeTe's gap, which these edges don't allow for, so they may be out by a few tenths of an eV.", "Under this face, TiAlN₂'s ordered cell has planes with unlike shares of Al and Ti, where a random alloy's are alike. So its bare levels and the values belong to this ordering and ending, and needn't be the alloy's.", "TiAlN₂ is a small ordered cell, which stands for a crystal whose mixed atoms are usually disordered.", "Nothing tests how far the two crystals would react in time, or whether this interface could be grown. Other faces, endings or oxygen contents can give very different values."], "caution": "Some of these results are doubtful; see the notes after them.", "substrate": {"formula": "GeTe", "space_group": "Fm-3m", "lattice_lengths_A": [5.945, 5.945, 5.945], "face": "(100)", "cells_in_the_ending": 1, "outer_planes_before_relaxing": "GeTe, GeTe at 3.0 Å", "on_the_relaxed_bare_face": "each element's outermost atom lies at a depth of 0.0 Å for Te and 0.2 Å for Ge", "hse06_gap_eV": 0.28, "r2scan_rvv10_gap_without_spin_orbit_coupling_eV": 0.12, "spin_orbit_coupling_included": true, "bare_ionisation_energy_eV": 4.28, "bare_electron_affinity_eV": 4.0}, "film": {"formula": "TiAlN2", "space_group": "P4/mmm", "lattice_lengths_A": [2.923, 2.923, 4.207], "face": "(001)", "cells_in_the_ending": 1, "outer_planes_before_relaxing": "TiN, AlN at 2.1 Å", "on_the_relaxed_bare_face": "each element's outermost atom lies at a depth of 0.0 Å for N, 0.0 Å for Ti and 2.0 Å for Al", "note": "The lattice lengths are the unstrained crystal's, and the bare levels the strained film's.", "bare_work_function_eV": 1.71}, "fit": "2 cells of TiAlN₂(001) on 1 of GeTe(100), with [1-10] along [011], in 17.7 Å² and 40 atoms; the film is strained by +1.7% and +1.7% in the plane and −0.9% along its normal", "values": {"electron_barrier_eV": -0.07, "hole_barrier_eV": 0.35, "work_of_separation_J_per_m2": 1.35, "shortest_distance_across_A": 2.87, "interface_dipole_eV": -2.22}, "standard_errors": {"electron_barrier_eV": 0.2, "hole_barrier_eV": 0.2, "interface_dipole_eV": 0.2}, "definitions": {"electron_barrier_eV": "The substrate's conduction edge less the Fermi level.", "hole_barrier_eV": "The Fermi level less the substrate's valence edge.", "work_of_separation_J_per_m2": "The energy to part the interface into two relaxed slabs, with the film still strained.", "shortest_distance_across_A": "The shortest distance between an atom of the substrate and one of the film.", "interface_dipole_eV": "How far joining raises the film's levels against the substrate's, from where a common vacuum level puts them.", "standard_errors": "Rough allowances for tied endings, a field in a slab, charge in r²SCAN's bands or a semimetal's gap on the k-mesh. They aren't statistical, and leave out the method's own error."}, "search": ["the learned potential PET-MAD, with D3's dispersion, relaxed 32 placings of 2 pairs of endings, and has a work of separation of 1.50 J/m² for this one", "GeTe ends, before relaxing and in one cell of its face, in GeTe, GeTe at 3.0 Å", "TiAlN₂ ends, before relaxing and in one cell of its face, in TiN, AlN at 2.1 Å", "TiAlN₂'s indices are on its ordered cell's axes, and its (001) is the (100) face of its parent rock salt"], "other_endings": ["in the same DFT with TiAlN₂ ending in AlN, TiN at 2.1 Å, which ranks 0.24 J/m² behind: electron barrier −0.04 eV, hole barrier 0.33 eV, dipole −1.27 eV and work of separation 1.11 J/m², with a bare work function of 2.68 eV for TiAlN₂ and Al–Te nearest across (its joined cell's furthest atom, of Ge, moved 0.19 Å; less sure, for charge in r²SCAN's own bands and a negative barrier)"], "bonding": "shortest distance across 2.87 Å (Ti–Te, the film's atom first); contacts within 1.17 times their covalent radii and 0.7 Å of both atoms' shortest: Ti–Te 5.7 per nm² at 2.87 Å, Ti–Ge 5.7 per nm² at 2.91 Å", "structure": {"cell_A": [[4.204, 0.0, 0.0], [0.0, 4.204, 0.0], [0.0, 0.0, 48.0]], "symbols": "Ge Te Ge Te Ge Te Ge Te Ge Te Ge Te Ge Te Ge Te Al N Ti N Al N Ti N Al N Ti N Al N Ti N Al N Ti N Al N Ti N", "substrate_atoms": 16, "positions_from_the_learned_potential_A": [[2.1, 2.27, 7.17], [0.0, 4.08, 7.0], [4.2, 0.09, 9.83], [2.1, 2.0, 9.95], [2.1, 2.1, 12.97], [0.0, 0.0, 12.97], [0.0, 0.0, 15.95], [2.1, 2.1, 15.95], [2.1, 2.1, 18.92], [0.0, 0.0, 18.92], [0.0, 0.0, 21.89], [2.1, 2.1, 21.89], [2.11, 2.04, 24.76], [0.02, 0.09, 24.95], [0.02, 4.04, 27.75], [2.11, 2.21, 27.74], [0.0, 2.26, 40.92], [4.2, 0.15, 41.0], [0.0, 0.15, 38.87], [0.0, 2.25, 38.86], [0.0, 2.25, 36.81], [0.0, 0.15, 36.81], [0.0, 0.15, 34.75], [0.0, 2.25, 34.77], [0.0, 2.26, 32.69], [0.0, 0.15, 32.71], [4.2, 0.16, 30.66], [4.2, 2.25, 30.73], [2.1, 0.16, 40.92], [2.1, 2.25, 41.0], [2.1, 2.25, 38.87], [2.1, 0.15, 38.86], [2.1, 0.15, 36.81], [2.1, 2.25, 36.81], [2.1, 2.25, 34.75], [2.1, 0.15, 34.77], [2.1, 0.15, 32.69], [2.1, 2.25, 32.71], [2.1, 2.26, 30.63], [2.1, 0.15, 30.73]], "relaxed_positions_A": [[2.1, 2.27, 7.17], [0.0, 4.08, 7.0], [4.2, 0.09, 9.83], [2.1, 2.0, 9.95], [2.1, 2.1, 12.97], [0.0, 0.0, 12.97], [0.0, 0.0, 15.95], [2.1, 2.1, 15.95], [2.1, 2.1, 18.92], [0.0, 0.0, 18.92], [0.0, 0.0, 21.89], [2.1, 2.1, 21.89], [2.11, 1.99, 24.76], [0.0, 0.02, 24.9], [0.01, 3.96, 27.76], [2.11, 2.16, 27.75], [0.0, 2.26, 40.99], [4.2, 0.15, 41.07], [-0.0, 0.15, 38.94], [-0.0, 2.26, 38.93], [0.0, 2.26, 36.88], [0.0, 0.16, 36.88], [0.0, 0.15, 34.79], [0.0, 2.26, 34.82], [0.0, 2.26, 32.7], [0.0, 0.15, 32.73], [4.2, 0.19, 30.64], [4.2, 2.25, 30.73], [2.1, 0.16, 40.99], [2.1, 2.26, 41.07], [2.1, 2.26, 38.94], [2.1, 0.15, 38.93], [2.1, 0.16, 36.88], [2.1, 2.26, 36.88], [2.1, 2.26, 34.79], [2.1, 0.15, 34.82], [2.1, 0.16, 32.7], [2.1, 2.26, 32.73], [2.1, 2.27, 30.61], [2.1, 0.17, 30.73]], "largest_force_eV_per_A": 0.026}, "notes_on_the_results": {"warnings": ["The Fermi level has reached r²SCAN's own conduction band, whose carriers hold it back, so the barriers are less sure. The edges are read just behind the relaxed atoms.", "A negative barrier's size isn't reliable, since the edges were corrected after the charge had settled, and the k-mesh misses the band's extremum. It means that there is little or no barrier, and that the other is about the gap."]}, "run_times": ["structure search with the learned potential PET-MAD and D3 (40 atoms): 111 s on 16 vCPUs (AMD EPYC).", "r²SCAN+rVV10 potentials and edges of a bulk crystal in our DFT code (2 atoms): 3 s on 16 vCPUs (AMD EPYC).", "HSE06 band edges of a bulk crystal in our DFT code (2 atoms): 5 s on 16 vCPUs (AMD EPYC).", "r²SCAN+rVV10 relaxation of a slab in our DFT code, 5 runs (16 to 40 atoms): 18 to 110 s each on 16 vCPUs (AMD EPYC, Intel Xeon).", "r²SCAN+rVV10 single point of a slab in our DFT code, 5 runs (16 to 40 atoms): 17 to 82 s each on 16 vCPUs (AMD EPYC, Intel Xeon)."]}